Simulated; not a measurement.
{"material": "I-42m Cu₂HgSiTe₄(110) on R3m Sb₂TeSe₂(0001)", "family": "junctions of semiconductors and insulators", "design": {"substrate": "Sb2TeSe2", "film": "Cu2HgSiTe4", "fit": 1}, "method": "One abrupt interface between two stoichiometric slabs in vacuum, at 0 K, with the film strained to the substrate. Indices are on the axes of each space group's standard setting. Each crystal was relaxed beforehand in r²SCAN+rVV10 in VASP. The learned potential PET-MAD ranked its faces and endings, and with D3 chose the arrangement, and but for magnetic metals and some other magnets set the film's thinning and inner displacements and each slab's far face, which DFT holds as they are. r²SCAN+rVV10 in our DFT code (PAW, 480 eV, dipole correction) relaxed up to 6 Å on each side of the interface, and the same atoms of each slab alone, for up to three pairs of endings. The values are those of the pair with the highest work of separation less the cost of its two cuts, which is the potential's less what the bare slabs gain in DFT. Band edges are those of the unstrained bulk crystals in HSE06, plus any spin–orbit shift, lined up by the atoms' potentials in each slab's middle, and followed to the interface along any field there. The spin–orbit shifts of Sb₂TeSe₂ and Cu₂HgSiTe₄ are HSE06's own, on that build. They're how far the whole zone's edges move, against the mean potential, when the coupling is turned on. A bare slab's levels follow its field only until a band edge reaches the Fermi level, but the dipole follows it all the way, as the joined cell's levels do.", "check_against_measurements": {"summary": "The valence offsets were compared with published measurements on 103 pairs, whatever face was measured, and the conduction offsets on 40, many of them derived from measured gaps. They were 0.91 and 0.93 eV off (root mean square). Half of the valence offsets were within 0.38 eV, but 19 missed by over 1 eV, and the worst by 3.9 eV. Sorted afterwards, those with a face that is said to be made neutral by a partly filled plane, or with a warning of a field, did no better than predicting no change, and those with a gap of over 6 eV were about 1.2 eV off. The work and the dipole are unchecked. About a fifth of the library was added after this comparison: most of its magnets, ordered alloys and semimetals, every crystal of over 24 atoms, and those with Pr, Nd or a noble gas.", "properties": {"valence offset": {"bar": "missed, with a mean error in a change of 0.92 eV, against a bar of 0.35 and 1.76 for predicting no change", "least_change_taken_as_resolved": "0.95 eV"}, "conduction offset": {"bar": "missed, with a mean error in a change of 0.70 eV, against a bar of 0.35 and 1.42 for predicting no change", "least_change_taken_as_resolved": "0.95 eV"}}}, "known_limit": "Our DFT code often warns that a k-mesh, which is shifted off Γ, lacks the crystal's symmetry. For 107 bulk crystals with that warning, the HSE06 gaps were within 0.1 eV of VASP's. Its effect on the slabs is untested.", "warnings": ["Nothing tests how far the two crystals would react in time, or whether this interface could be grown. Other faces, endings or oxygen contents can give very different values."], "caution": "Some of these results are doubtful; see the notes after them.", "substrate": {"formula": "Sb2TeSe2", "space_group": "R3m", "lattice_lengths_A": [4.113, 4.113, 29.757], "face": "(0001)", "cells_in_the_ending": 1, "outer_planes_before_relaxing": "Te, Sb at 1.8 Å", "on_the_relaxed_bare_face": "each element's outermost atom lies at a depth of 0.0 Å for Te, 1.8 Å for Sb and 3.6 Å for Se", "hse06_gap_eV": 0.33, "r2scan_rvv10_gap_without_spin_orbit_coupling_eV": 0.57, "spin_orbit_coupling_included": true, "bare_ionisation_energy_eV": null, "bare_electron_affinity_eV": null}, "film": {"formula": "Cu2HgSiTe4", "space_group": "I-42m", "lattice_lengths_A": [6.121, 6.121, 11.793], "face": "(110)", "cells_in_the_ending": 1, "outer_planes_before_relaxing": "CuTe, HgSiTe₂ at 2.2 Å (the cut goes through a plane of Cu₂Te₂, and leaves it partly filled, with CuTe)", "on_the_relaxed_bare_face": "each element's outermost atom lies at a depth of 0.0 Å for Te, 0.9 Å for Cu, 2.1 Å for Si and 2.8 Å for Hg", "note": "The lattice lengths are the unstrained crystal's, and the bare levels the strained film's.", "hse06_gap_eV": 0.62, "r2scan_rvv10_gap_without_spin_orbit_coupling_eV": 0.3, "spin_orbit_coupling_included": true, "bare_ionisation_energy_eV": 5.19, "bare_electron_affinity_eV": 4.57}, "fit": "2 cells of Cu₂HgSiTe₄(110) on 7 of Sb₂TeSe₂(0001), with [1-1-1] along [10-10], in 102.6 Å² and 201 atoms; the film is strained by +4.1% and −3.5% in the plane and +0.4% along its normal", "values": {"valence_offset_eV": 0.33, "conduction_offset_eV": 0.62, "work_of_separation_J_per_m2": 0.27, "shortest_distance_across_A": 2.55, "interface_dipole_eV": 0.57, "alignment": "staggered (type II), with the lower conduction edge in Sb₂TeSe₂ and the higher valence edge in Cu₂HgSiTe₄"}, "standard_errors": {"valence_offset_eV": 0.11, "conduction_offset_eV": 0.11, "interface_dipole_eV": 0.11}, "definitions": {"valence_offset_eV": "The film's valence edge less the substrate's.", "conduction_offset_eV": "The film's conduction edge less the substrate's.", "work_of_separation_J_per_m2": "The energy to part the interface into two relaxed slabs, with the film still strained.", "shortest_distance_across_A": "The shortest distance between an atom of the substrate and one of the film.", "interface_dipole_eV": "How far joining raises the film's levels against the substrate's, from where a common vacuum level puts them.", "standard_errors": "Rough allowances for tied endings, a field in a slab, charge in r²SCAN's bands or a semimetal's gap on the k-mesh. They aren't statistical, and leave out the method's own error."}, "search": ["the learned potential PET-MAD, with D3's dispersion, relaxed 32 placings, and has a work of separation of 0.26 J/m² for this one", "Sb₂TeSe₂ ends, before relaxing and in one cell of its face, in Te, Sb at 1.8 Å", "Cu₂HgSiTe₄ ends, before relaxing and in one cell of its face, in CuTe, HgSiTe₂ at 2.2 Å (the cut goes through a plane of Cu₂Te₂, and leaves it partly filled, with CuTe)"], "other_endings": [], "bonding": "shortest distance across 2.55 Å (Cu–Te, the film's atom first); contacts within 1.17 times their covalent radii and 0.7 Å of both atoms' shortest: Cu–Te 1.9 per nm² at 2.55–2.57 Å", "structure": {"cell_A": [[0.0, 7.125, 0.0], [-14.397, -3.562, 0.0], [0.0, 0.0, 69.12]], "symbols": "Se Sb Se Sb Te Se Sb Se Sb Te Se Sb Se Sb Te Se Sb Se Sb Te Se Sb Se Sb Te Se Sb Se Sb Te Se Sb Se Sb Te Se Sb Se Sb Te Se Sb Se Sb Te Se Sb Se Sb Te Se Sb Se Sb Te Se Sb Se Sb Te Se Sb Se Sb Te Se Sb Se Sb Te Se Sb Se Sb Te Se Sb Se Sb Te Se Sb Se Sb Te Se Sb Se Sb Te Se Sb Se Sb Te Se Sb Se Sb Te Se Sb Se Sb Te Cu Te Hg Si Te Te Te Cu Cu Te Hg Si Te Te Te Cu Cu Te Hg Si Te Te Te Cu Cu Te Hg Si Te Te Te Cu Cu Te Hg Si Te Te Te Cu Cu Te Hg Si Te Te Te Cu Cu Te Hg Si Te Te Te Cu Cu Te Hg Si Te Te Te Cu Cu Te Hg Si Te Te Te Cu Cu Te Hg Si Te Te Te Cu Cu Te Hg Si Te Te Te Cu Cu Te Hg Si Te Te Te Cu", "substrate_atoms": 105, "positions_from_the_learned_potential_A": [[-12.34, 2.37, 6.91], [-10.28, 3.56, 8.41], [-10.28, 1.19, 10.24], [-12.34, 2.37, 12.09], [-12.34, 0.0, 13.86], [-10.28, 1.19, 16.84], [-12.34, 2.37, 18.35], [-12.34, 0.0, 20.16], [-10.28, 1.19, 22.01], [-12.34, 2.37, 23.77], [-12.34, 0.0, 26.76], [-10.28, 1.19, 28.27], [-12.36, 2.38, 30.06], [-8.25, 0.03, 32.03], [-10.32, 1.28, 33.68], [-8.22, 2.37, 6.91], [-6.17, 3.56, 8.41], [-6.16, 1.19, 10.24], [-8.23, 2.37, 12.09], [-8.23, 0.0, 13.86], [-6.17, 1.19, 16.84], [-8.23, 2.37, 18.35], [-8.23, 0.0, 20.16], [-6.17, 1.19, 22.01], [-8.23, 2.37, 23.77], [-8.23, 0.0, 26.76], [-6.17, 1.19, 28.27], [-8.27, 2.37, 30.02], [-4.09, -0.03, 32.05], [-6.19, 1.16, 33.84], [-10.28, -1.19, 6.91], [-8.22, -0.0, 8.41], [-8.22, 4.75, 10.24], [-10.28, -1.19, 12.09], [-10.28, 3.56, 13.86], [-8.23, 4.75, 16.84], [-10.28, -1.19, 18.35], [-10.28, 3.56, 20.16], [-8.23, 4.75, 22.01], [-10.28, -1.19, 23.77], [-10.28, 3.56, 26.76], [-8.23, 4.75, 28.27], [-10.23, -1.15, 30.03], [-6.2, 3.62, 31.88], [-8.24, 4.71, 33.65], [-4.11, 2.37, 6.91], [-2.05, 3.56, 8.41], [-2.05, 1.19, 10.24], [-4.11, 2.37, 12.09], [-4.11, 0.0, 13.86], [-2.06, 1.19, 16.84], [-4.11, 2.37, 18.35], [-4.11, 0.0, 20.16], [-2.06, 1.19, 22.01], [-4.11, 2.37, 23.77], [-4.11, 0.0, 26.76], [-2.06, 1.19, 28.27], [-4.06, 2.39, 30.1], [-14.38, -3.51, 31.99], [-2.04, 1.19, 33.78], [-6.17, -1.19, 6.91], [-4.11, -0.0, 8.41], [-4.11, 4.75, 10.24], [-6.17, -1.19, 12.09], [-6.17, 3.56, 13.86], [-4.11, 4.75, 16.84], [-6.17, -1.19, 18.35], [-6.17, 3.56, 20.16], [-4.11, 4.75, 22.01], [-6.17, -1.19, 23.77], [-6.17, 3.56, 26.76], [-4.11, 4.75, 28.27], [-6.17, -1.26, 30.14], [-2.12, 3.51, 31.97], [-4.23, 4.7, 33.68], [-14.39, -1.19, 6.91], [-12.34, -0.0, 8.41], [-12.33, -2.37, 10.24], [-14.4, -1.19, 12.09], [-14.4, -3.56, 13.86], [-12.34, -2.37, 16.84], [-0.0, 2.37, 18.35], [-14.4, -3.56, 20.16], [-12.34, -2.37, 22.01], [-14.4, -1.19, 23.77], [-14.4, -3.56, 26.76], [-12.34, -2.37, 28.27], [-0.02, 2.37, 30.1], [-10.33, 3.56, 31.89], [-12.31, -2.35, 33.72], [-2.05, 5.94, 6.91], [-14.39, 3.56, 8.41], [-14.39, 1.19, 10.24], [-2.06, 5.94, 12.09], [-2.06, 3.56, 13.86], [-14.4, 1.19, 16.84], [-2.06, 5.94, 18.35], [-2.06, 3.56, 20.16], [-14.4, 1.19, 22.01], [-2.06, 5.94, 23.77], [-2.06, 3.56, 26.76], [-0.0, 4.75, 28.27], [-2.09, 5.95, 30.1], [-12.29, 0.01, 31.91], [-14.27, 1.18, 33.68], [-10.77, 4.36, 61.29], [-13.0, -2.66, 62.21], [-10.68, 1.07, 59.41], [-6.46, 3.75, 60.09], [-9.02, 3.52, 59.82], [-13.27, 0.93, 60.24], [-12.69, -2.75, 58.01], [-6.36, 0.15, 57.89], [-10.13, -2.47, 57.8], [-9.0, -0.16, 57.57], [-6.55, 3.72, 55.62], [-10.09, 1.06, 55.62], [-12.66, 1.04, 55.62], [-9.42, 3.51, 55.62], [-9.09, -0.15, 53.63], [-10.12, -2.5, 53.43], [-6.52, 0.17, 53.46], [-12.68, -2.82, 53.27], [-10.15, 1.04, 51.27], [-6.49, 3.74, 51.28], [-9.06, 3.71, 51.27], [-13.01, 0.84, 51.27], [-12.69, -2.82, 49.28], [-6.52, 0.18, 49.08], [-10.12, -2.5, 49.12], [-9.09, -0.15, 48.92], [-6.55, 3.72, 46.93], [-10.09, 1.06, 46.93], [-12.66, 1.04, 46.93], [-9.42, 3.51, 46.93], [-9.09, -0.15, 44.94], [-10.12, -2.5, 44.74], [-6.52, 0.17, 44.77], [-12.68, -2.82, 44.58], [-10.15, 1.04, 42.58], [-6.49, 3.74, 42.59], [-9.06, 3.71, 42.58], [-13.01, 0.84, 42.58], [-12.62, -2.82, 40.6], [-6.51, 0.19, 40.37], [-9.96, 4.52, 40.28], [-9.08, -0.17, 40.32], [-6.99, 3.94, 38.7], [-10.04, 0.99, 38.28], [-12.64, 0.98, 38.22], [-9.61, 3.49, 37.93], [-9.2, -0.49, 36.48], [-14.05, 1.57, 36.25], [-3.57, 2.57, 61.29], [-5.8, 2.69, 62.21], [-3.48, -0.71, 59.41], [-13.65, -1.59, 60.09], [-1.82, 1.74, 59.82], [-6.07, -0.85, 60.24], [-5.49, 2.59, 58.01], [-13.56, 1.93, 57.89], [-2.94, 2.88, 57.8], [-1.8, 5.18, 57.57], [-13.75, -1.63, 55.62], [-2.9, 6.41, 55.62], [-5.46, -0.74, 55.62], [-2.22, 1.73, 55.62], [-1.89, 5.19, 53.63], [-2.92, 2.85, 53.43], [-13.72, 1.96, 53.46], [-5.49, 2.52, 53.27], [-2.95, 6.39, 51.27], [-13.69, -1.61, 51.28], [-1.86, 1.93, 51.27], [-5.82, -0.94, 51.27], [-5.49, 2.52, 49.28], [-13.72, 1.96, 49.08], [-2.92, 2.85, 49.12], [-1.89, 5.19, 48.92], [-13.75, -1.63, 46.93], [-2.9, 6.41, 46.93], [-5.46, -0.74, 46.93], [-2.22, 1.73, 46.93], [-1.89, 5.19, 44.94], [-2.92, 2.85, 44.74], [-13.72, 1.96, 44.77], [-5.49, 2.52, 44.58], [-2.95, 6.39, 42.58], [-13.69, -1.61, 42.59], [-1.86, 1.93, 42.58], [-5.82, -0.94, 42.58], [-5.44, 2.54, 40.6], [-13.7, 1.97, 40.37], [-2.81, 2.82, 40.34], [-1.88, 5.24, 40.29], [-14.22, -1.45, 38.74], [-2.91, -0.65, 38.32], [-5.51, -0.7, 38.15], [-2.46, 1.84, 37.99], [-2.12, 5.16, 36.39], [-6.8, 0.15, 36.14]], "relaxed_positions_A": [[-12.34, 2.37, 6.91], [-10.28, 3.56, 8.41], [-10.28, 1.19, 10.24], [-12.34, 2.37, 12.09], [-12.34, 0.0, 13.86], [-10.28, 1.19, 16.84], [-12.34, 2.37, 18.35], [-12.34, 0.0, 20.16], [-10.28, 1.19, 22.01], [-12.34, 2.37, 23.77], [-12.34, 0.0, 26.76], [-10.28, 1.19, 28.27], [-12.36, 2.38, 30.1], [-8.23, 0.02, 32.06], [-10.32, 1.25, 33.71], [-8.22, 2.37, 6.91], [-6.17, 3.56, 8.41], [-6.16, 1.19, 10.24], [-8.23, 2.37, 12.09], [-8.23, 0.0, 13.86], [-6.17, 1.19, 16.84], [-8.23, 2.37, 18.35], [-8.23, 0.0, 20.16], [-6.17, 1.19, 22.01], [-8.23, 2.37, 23.77], [-8.23, 0.0, 26.76], [-6.17, 1.19, 28.27], [-8.25, 2.36, 30.04], [-4.09, -0.04, 32.06], [-6.18, 1.14, 33.87], [-10.28, -1.19, 6.91], [-8.22, -0.0, 8.41], [-8.22, 4.75, 10.24], [-10.28, -1.19, 12.09], [-10.28, 3.56, 13.86], [-8.23, 4.75, 16.84], [-10.28, -1.19, 18.35], [-10.28, 3.56, 20.16], [-8.23, 4.75, 22.01], [-10.28, -1.19, 23.77], [-10.28, 3.56, 26.76], [-8.23, 4.75, 28.27], [-10.23, -1.18, 30.05], [-6.2, 3.62, 31.84], [-8.23, 4.7, 33.67], [-4.11, 2.37, 6.91], [-2.05, 3.56, 8.41], [-2.05, 1.19, 10.24], [-4.11, 2.37, 12.09], [-4.11, 0.0, 13.86], [-2.06, 1.19, 16.84], [-4.11, 2.37, 18.35], [-4.11, 0.0, 20.16], [-2.06, 1.19, 22.01], [-4.11, 2.37, 23.77], [-4.11, 0.0, 26.76], [-2.06, 1.19, 28.27], [-4.07, 2.37, 30.13], [-14.38, -3.53, 31.97], [-2.04, 1.16, 33.79], [-6.17, -1.19, 6.91], [-4.11, -0.0, 8.41], [-4.11, 4.75, 10.24], [-6.17, -1.19, 12.09], [-6.17, 3.56, 13.86], [-4.11, 4.75, 16.84], [-6.17, -1.19, 18.35], [-6.17, 3.56, 20.16], [-4.11, 4.75, 22.01], [-6.17, -1.19, 23.77], [-6.17, 3.56, 26.76], [-4.11, 4.75, 28.27], [-6.17, -1.25, 30.17], [-2.1, 3.5, 31.94], [-4.21, 4.67, 33.7], [-14.39, -1.19, 6.91], [-12.34, -0.0, 8.41], [-12.33, -2.37, 10.24], [-14.4, -1.19, 12.09], [-14.4, -3.56, 13.86], [-12.34, -2.37, 16.84], [0.0, 2.37, 18.35], [-14.4, -3.56, 20.16], [-12.34, -2.37, 22.01], [-14.4, -1.19, 23.77], [-14.4, -3.56, 26.76], [-12.34, -2.37, 28.27], [-0.01, 2.36, 30.12], [-10.3, 3.55, 31.88], [-12.3, -2.37, 33.72], [-2.05, 5.94, 6.91], [-14.39, 3.56, 8.41], [-14.39, 1.19, 10.24], [-2.06, 5.94, 12.09], [-2.06, 3.56, 13.86], [-14.4, 1.19, 16.84], [-2.06, 5.94, 18.35], [-2.06, 3.56, 20.16], [-14.4, 1.19, 22.01], [-2.06, 5.94, 23.77], [-2.06, 3.56, 26.76], [0.0, 4.75, 28.27], [-2.09, 5.94, 30.14], [-12.27, -0.0, 31.9], [-14.26, 1.15, 33.69], [-10.8, 4.37, 61.3], [-13.03, -2.64, 62.22], [-10.71, 1.09, 59.42], [-6.49, 3.77, 60.1], [-9.05, 3.54, 59.83], [-13.3, 0.95, 60.24], [-12.72, -2.74, 58.02], [-6.39, 0.16, 57.89], [-10.16, -2.45, 57.81], [-9.03, -0.15, 57.58], [-6.58, 3.73, 55.63], [-10.12, 1.08, 55.63], [-12.69, 1.06, 55.63], [-9.44, 3.53, 55.63], [-9.12, -0.13, 53.64], [-10.15, -2.48, 53.44], [-6.55, 0.19, 53.47], [-12.71, -2.81, 53.28], [-10.18, 1.06, 51.28], [-6.52, 3.75, 51.29], [-9.09, 3.73, 51.28], [-13.04, 0.86, 51.28], [-12.72, -2.81, 49.29], [-6.55, 0.19, 49.09], [-10.15, -2.48, 49.13], [-9.11, -0.14, 48.93], [-6.58, 3.73, 46.94], [-10.12, 1.08, 46.94], [-12.69, 1.06, 46.94], [-9.44, 3.53, 46.94], [-9.12, -0.13, 44.95], [-10.15, -2.48, 44.75], [-6.55, 0.19, 44.78], [-12.71, -2.81, 44.58], [-10.18, 1.06, 42.59], [-6.52, 3.75, 42.59], [-9.09, 3.73, 42.59], [-13.04, 0.86, 42.59], [-12.67, -2.81, 40.6], [-6.55, 0.18, 40.37], [-10.03, 4.54, 40.31], [-9.12, -0.16, 40.32], [-6.93, 3.97, 38.68], [-10.04, 1.01, 38.29], [-12.66, 1.02, 38.21], [-9.57, 3.51, 37.99], [-9.2, -0.47, 36.49], [-14.06, 1.5, 36.22], [-3.6, 2.59, 61.3], [-5.83, 2.7, 62.22], [-3.51, -0.69, 59.42], [-13.68, -1.58, 60.1], [-1.85, 1.75, 59.83], [-6.1, -0.83, 60.24], [-5.52, 2.61, 58.02], [-13.59, 1.95, 57.89], [-2.97, 2.89, 57.81], [-1.83, 5.2, 57.58], [-13.78, -1.61, 55.63], [-2.92, 6.42, 55.63], [-5.49, -0.73, 55.63], [-2.25, 1.75, 55.63], [-1.92, 5.21, 53.64], [-2.95, 2.86, 53.44], [-13.75, 1.97, 53.47], [-5.52, 2.54, 53.28], [-2.98, 6.4, 51.28], [-13.72, -1.59, 51.29], [-1.89, 1.95, 51.28], [-5.85, -0.92, 51.28], [-5.52, 2.54, 49.29], [-13.75, 1.97, 49.09], [-2.95, 2.86, 49.13], [-1.92, 5.21, 48.93], [-13.78, -1.61, 46.94], [-2.92, 6.42, 46.94], [-5.49, -0.73, 46.94], [-2.25, 1.75, 46.94], [-1.92, 5.21, 44.95], [-2.95, 2.86, 44.75], [-13.75, 1.97, 44.78], [-5.52, 2.54, 44.58], [-2.98, 6.4, 42.59], [-13.72, -1.59, 42.59], [-1.89, 1.95, 42.59], [-5.85, -0.92, 42.59], [-5.48, 2.53, 40.61], [-13.73, 1.97, 40.38], [-2.87, 2.84, 40.36], [-1.91, 5.24, 40.3], [-14.17, -1.4, 38.7], [-2.9, -0.64, 38.34], [-5.52, -0.69, 38.17], [-2.43, 1.85, 38.04], [-2.13, 5.2, 36.39], [-6.79, 0.14, 36.13]], "largest_force_eV_per_A": 0.012}, "notes_on_the_results": {"warnings": ["The slab of Sb₂TeSe₂ carries a field, by which its levels are put 0.74 eV lower at the interface than in its middle. The values are less sure for that.", "In the slab of Sb₂TeSe₂, the elements' potentials have shifted from the bulk's by amounts that differ by 0.33 eV, and their mean places its edges.", "Alone, the slab of Sb₂TeSe₂ has states deep in its gap, as a face that isn't fully reconstructed does. Its bare levels, the dipole and the work may therefore be far from a real surface's, and so may the line-up where the crystals hardly bond.", "Spin–orbit coupling may close or invert Sb₂TeSe₂'s gap, so its edges may be out by a few tenths of an eV.", "Cu₂HgSiTe₄'s bare levels, and so the dipole, are those of its partly filled plane, and may be far from a real surface's. So may the line-up, where the crystals hardly bond.", "The comparison with measurements had no search of the whole zone, and took every spin–orbit shift from r²SCAN, so it doesn't test how the edges of Sb₂TeSe₂ and Cu₂HgSiTe₄ are found here."], "why_null": "Values of bare_ionisation_energy_eV and bare_electron_affinity_eV that aren't known to be sound are left out."}, "run_times": ["structure search with the learned potential PET-MAD and D3 (201 atoms): 233 s on 16 vCPUs (AMD EPYC).", "r²SCAN+rVV10 potentials and edges of a bulk crystal in our DFT code, 2 runs (5 to 8 atoms): 6 to 10 s each on 16 vCPUs (AMD EPYC).", "HSE06 band edges of a bulk crystal in our DFT code, 2 runs (5 to 8 atoms): 21 to 24 s each on 16 vCPUs (AMD EPYC, Intel Xeon).", "r²SCAN+rVV10 relaxation of a slab in our DFT code, 3 runs (96 to 201 atoms): 176 to 1,758 s each on 16 vCPUs (Intel Xeon).", "r²SCAN+rVV10 single point of a slab in our DFT code, 3 runs (96 to 201 atoms): 126 to 894 s each on 16 vCPUs (AMD EPYC, Intel Xeon).", "HSE06 band edges of Sb₂TeSe₂, at listed points and over the zone, in our DFT code (5 atoms): 22 s on 16 vCPUs (Intel Xeon).", "HSE06 band edges of Sb₂TeSe₂ over the zone, without and with spin–orbit coupling, each started from r²SCAN, in our DFT code (5 atoms): 251 s on 16 vCPUs (Intel Xeon).", "HSE06 band edges of Cu₂HgSiTe₄, at listed points and over the zone, in our DFT code (8 atoms): 18 s on 16 vCPUs (Intel Xeon).", "HSE06 band edges of Cu₂HgSiTe₄ over the zone, without and with spin–orbit coupling, each started from r²SCAN, in our DFT code (8 atoms): 252 s on 16 vCPUs (Intel Xeon)."]}